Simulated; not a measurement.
{"material": "R-3m PdCoO₂(0001) on I-42m Ag₂ZnSnS₄(103)", "family": "metals on semiconductors and insulators", "design": {"substrate": "Ag2ZnSnS4", "film": "PdCoO2", "fit": 1}, "method": "One abrupt interface between two stoichiometric slabs in vacuum, at 0 K, with the film strained to the substrate. Each crystal was relaxed beforehand in r²SCAN+rVV10 in VASP. The learned potential PET-MAD ranked its faces and endings, and with D3 chose the arrangement, and but for a ferromagnet set the film's thinning and inner displacements and each slab's far face, which DFT holds as they are. r²SCAN+rVV10 in our DFT code (PAW, 480 eV, dipole correction) relaxed up to 6 Å on each side of the interface, and the same atoms of each slab alone, for up to three pairs of endings. The values are those of the pair with the highest work of separation less what its two cuts cost in the potential. Band edges are those of the unstrained bulk crystals in HSE06, plus any spin–orbit shift from r²SCAN in VASP, lined up by the atoms' potentials in each slab's middle, and followed to the interface along any field there.", "check_against_measurements": {"summary": "The barriers were compared with published measurements on 249 pairs, whatever face was measured and with a pair's two barriers related by its measured gap, and were 0.45 eV off for electrons and 0.53 for holes (root mean square), with the largest misses on wide gaps. Their differences between two substrates under one metal beat predicting none, though for electrons only narrowly without the gaps of over 5 eV, but those between two metals on one substrate didn't: they were 0.44 eV off against 0.38, though 70% of those measured at 0.2 eV or more had the right sign. The works were compared with those of 62 pairs, mostly from liquid drops on ceramics or glass and then raised by 28% (the median by which the solid metals' calculated surface energies exceed their liquids' measured surface tensions), and were 0.76 J/m² too high on average, most of all on nitrides, SiC and diamond, and their differences were worse than predicting none (1.04 against 0.54 J/m²). The dipole is unchecked. Where two metals' barriers were calculated to differ by 0.65 eV or more, the measured difference was typically a third of that, so a ranking of metals is the calculation's, and may not hold in real contacts. The 25 electron barriers that were calculated at 0.6 eV or less, with 1.5 eV or more for holes, were 0.5 eV too low on average. About a fifth of the library was added after this comparison: most of its magnets, ordered alloys and semimetals, every crystal of over 24 atoms, and those with Pr, Nd or a noble gas. Eleven electron barriers with those metals, seven of them Cr's, were then 0.77 eV off, or 0.43 without Cr on BN, which was 2.2 eV too low. Three more were stopped unfinished.", "properties": {"electron barrier": {"bar": "missed, with an error in a change of substrate of 0.63 eV, against a bar of 0.40 and 1.31 for predicting no change", "least_change_taken_as_resolved": "0.65 eV"}, "hole barrier": {"bar": "missed, with an error in a change of substrate of 0.80 eV, against a bar of 0.40 and 1.71 for predicting no change", "least_change_taken_as_resolved": "0.8 eV"}}, "failed": {"a barrier's change between two metals on one substrate": "an error of 0.44 eV, against a bar of 0.40 and 0.38 for predicting no change", "work of separation": "an error in a change of 1.04 J/m², against a bar of 0.45 and 0.54 for predicting no change"}}, "warnings": ["Nothing tests whether the two crystals would react, or whether this interface could be grown. Other faces, endings or oxygen contents can give very different values."], "caution": "Some of these results are doubtful; see the notes after them.", "substrate": {"formula": "Ag2ZnSnS4", "space_group": "I-42m", "lattice_lengths_A": [5.451, 5.451, 12.152], "face": "(103)", "cells_in_the_ending": 1, "outer_planes_before_relaxing": "SnS, S at 0.6 Å, Ag at 1.1 Å, S at 1.6 Å", "hse06_gap_eV": 1.32, "spin_orbit_coupling_included": true, "bare_ionisation_energy_eV": 6.16, "bare_electron_affinity_eV": 4.83}, "film": {"formula": "PdCoO2", "space_group": "R-3m", "lattice_lengths_A": [2.817, 2.817, 17.74], "face": "(0001)", "cells_in_the_ending": 1, "outer_planes_before_relaxing": "Pd, O at 2.0 Å, Co at 3.0 Å", "bare_work_function_eV": 4.47}, "fit": "8 cells of PdCoO₂(0001) on 1 of Ag₂ZnSnS₄(103), with [1-210] along [010], in 55.5 Å² and 120 atoms; the film is strained by +4.4% and −3.2% in the plane and +0.0% along its normal", "values": {"electron_barrier_eV": 0.4, "hole_barrier_eV": 0.93, "work_of_separation_J_per_m2": 2.66, "shortest_distance_across_A": 2.27, "interface_dipole_eV": -0.76}, "standard_errors": {}, "definitions": {"electron_barrier_eV": "The substrate's conduction edge less the Fermi level.", "hole_barrier_eV": "The Fermi level less the substrate's valence edge.", "work_of_separation_J_per_m2": "The energy to part the interface into two relaxed slabs, with the film still strained.", "shortest_distance_across_A": "The shortest distance between an atom of the substrate and one of the film.", "interface_dipole_eV": "How far joining raises the film's levels against the substrate's, from where a common vacuum level puts them."}, "search": ["the learned potential PET-MAD, with D3's dispersion, relaxed 64 placings of 4 pairs of endings, and has a work of separation of 2.51 J/m² for this one", "Ag₂ZnSnS₄ ends, before relaxing and in one cell of its face, in SnS, S at 0.6 Å, Ag at 1.1 Å, S at 1.6 Å", "PdCoO₂ ends, before relaxing and in one cell of its face, in Pd, O at 2.0 Å, Co at 3.0 Å"], "other_endings": ["in the same DFT with Ag₂ZnSnS₄ ending in Ag, S at 0.5 Å, Zn at 0.8 Å, S at 1.1 Å, which ranks 0.38 J/m² behind: electron barrier 0.11 eV, hole barrier 1.22 eV, dipole −0.38 eV and work of separation 2.28 J/m²"], "bonding": "shortest distance across 2.27 Å (Pd–S, the film's atom first); contacts within 1.17 times their covalent radii and 0.7 Å of both atoms' shortest: Pd–S 12.6 per nm² at 2.27–2.47 Å, Pd–Sn 3.6 per nm² at 2.51–2.74 Å, Pd–Ag 5.4 per nm² at 2.73–2.87 Å", "structure": {"cell_A": [[5.451, 0.0, 0.0], [-2.725, 10.186, 0.0], [0.0, 0.0, 46.08]], "symbols": "Ag S Zn S Ag S Sn S Ag S Zn S Ag S Sn S Ag S Zn S Ag S Sn S Ag S Zn S Ag S Sn S Ag S Zn S Ag S Sn S Ag S Zn S Ag S Sn S Ag S Zn S Ag S Sn S O Co O Pd O Co O Pd O Co O Pd O Co O Pd O Co O Pd O Co O Pd O Co O Pd O Co O Pd O Co O Pd O Co O Pd O Co O Pd O Co O Pd O Co O Pd O Co O Pd O Co O Pd O Co O Pd", "substrate_atoms": 56, "positions_from_the_learned_potential_A": [[2.62, 3.3, 7.21], [1.03, 1.69, 6.61], [-0.5, 10.04, 7.45], [-1.35, 8.09, 6.93], [0.08, 6.88, 8.34], [4.27, 4.33, 8.49], [-0.1, 2.15, 8.72], [4.02, 0.12, 8.94], [3.09, 8.37, 9.21], [1.57, 6.3, 10.11], [2.74, 4.3, 10.31], [1.41, 2.41, 10.62], [2.74, 0.29, 11.11], [-1.4, 8.45, 11.65], [0.0, 6.5, 11.94], [4.05, 4.54, 12.23], [0.0, 2.5, 12.76], [4.12, 0.4, 13.24], [2.73, 8.68, 13.57], [1.4, 6.78, 13.9], [2.73, 4.69, 14.38], [1.33, 2.64, 14.91], [2.73, 0.69, 15.19], [-1.4, 8.92, 15.48], [0.0, 6.87, 16.01], [4.12, 4.77, 16.49], [0.0, 2.87, 16.82], [4.12, 0.97, 17.15], [2.73, 9.06, 17.63], [1.33, 7.02, 18.16], [2.73, 5.06, 18.45], [1.33, 3.11, 18.74], [2.73, 1.06, 19.26], [-1.33, 9.15, 19.74], [0.0, 7.25, 20.07], [-1.33, 5.35, 20.4], [0.0, 3.25, 20.88], [4.05, 1.2, 21.41], [2.73, 9.44, 21.7], [1.33, 7.48, 21.99], [2.73, 5.44, 22.51], [1.4, 3.34, 22.99], [2.78, 1.48, 23.35], [-1.31, 9.79, 23.64], [-0.21, 7.58, 24.01], [-1.35, 5.48, 24.57], [0.05, 3.53, 25.04], [4.09, 1.57, 25.32], [-2.19, 9.78, 26.06], [1.61, 7.9, 25.75], [2.47, 5.85, 26.15], [1.26, 4.18, 27.13], [3.47, 2.73, 27.5], [0.88, 1.04, 28.05], [0.03, 8.61, 27.55], [3.8, 6.09, 28.06], [-0.35, 8.57, 39.47], [1.01, 9.44, 38.61], [5.1, 0.14, 37.62], [5.1, 0.12, 35.66], [5.11, 0.12, 33.67], [-0.34, 8.63, 32.72], [1.03, 9.53, 31.81], [0.99, 9.5, 29.69], [3.74, 0.94, 39.47], [-0.35, 1.8, 38.61], [1.01, 2.68, 37.62], [1.01, 2.67, 35.66], [1.02, 2.65, 33.66], [3.74, 1.0, 32.74], [-0.38, 1.89, 31.77], [-0.43, 1.85, 29.68], [2.38, 8.57, 39.47], [-1.71, 9.44, 38.61], [2.38, 0.14, 37.62], [2.38, 0.12, 35.66], [2.37, 0.11, 33.67], [2.38, 8.63, 32.73], [-1.71, 9.47, 31.77], [-1.78, 9.58, 29.64], [1.01, 0.94, 39.47], [2.38, 1.8, 38.61], [3.74, 2.68, 37.62], [3.74, 2.67, 35.66], [3.74, 2.68, 33.67], [1.01, 0.99, 32.71], [2.4, 1.88, 31.78], [2.25, 1.76, 29.73], [2.38, 3.48, 39.47], [3.74, 4.35, 38.61], [-0.35, 5.23, 37.62], [-0.35, 5.21, 35.66], [-0.35, 5.2, 33.65], [2.37, 3.54, 32.7], [3.74, 4.38, 31.75], [3.79, 4.5, 29.68], [-0.35, 3.48, 39.47], [1.01, 4.35, 38.61], [2.38, 5.23, 37.62], [2.38, 5.21, 35.66], [2.38, 5.2, 33.65], [-0.34, 3.54, 32.7], [1.02, 4.41, 31.7], [1.05, 4.33, 29.57], [1.01, 6.03, 39.47], [2.38, 6.89, 38.61], [-1.71, 7.78, 37.62], [-1.71, 7.76, 35.66], [-1.7, 7.73, 33.66], [1.02, 6.09, 32.7], [2.35, 7.0, 31.77], [2.49, 6.92, 29.71], [3.74, 6.03, 39.47], [-0.35, 6.89, 38.61], [1.01, 7.78, 37.62], [1.01, 7.76, 35.66], [1.02, 7.74, 33.67], [3.74, 6.08, 32.69], [-0.31, 6.98, 31.76], [-0.25, 6.95, 29.65]], "relaxed_positions_A": [[2.62, 3.3, 7.21], [1.03, 1.69, 6.61], [-0.5, 10.04, 7.45], [-1.35, 8.09, 6.93], [0.08, 6.88, 8.34], [4.27, 4.33, 8.49], [-0.1, 2.15, 8.72], [4.02, 0.12, 8.94], [3.09, 8.37, 9.21], [1.57, 6.3, 10.11], [2.74, 4.3, 10.31], [1.41, 2.41, 10.62], [2.74, 0.29, 11.11], [-1.4, 8.45, 11.65], [0.0, 6.5, 11.94], [4.05, 4.54, 12.23], [0.0, 2.5, 12.76], [4.12, 0.4, 13.24], [2.73, 8.68, 13.57], [1.4, 6.78, 13.9], [2.73, 4.69, 14.38], [1.33, 2.64, 14.91], [2.73, 0.69, 15.19], [-1.4, 8.92, 15.48], [0.0, 6.87, 16.01], [4.12, 4.77, 16.49], [0.0, 2.87, 16.82], [4.12, 0.97, 17.15], [2.73, 9.06, 17.63], [1.33, 7.02, 18.16], [2.73, 5.06, 18.45], [1.33, 3.11, 18.74], [2.73, 1.06, 19.26], [-1.33, 9.15, 19.74], [0.0, 7.25, 20.07], [-1.33, 5.35, 20.4], [0.0, 3.25, 20.88], [4.05, 1.2, 21.41], [2.73, 9.44, 21.7], [1.33, 7.48, 21.99], [2.73, 5.44, 22.51], [1.4, 3.34, 22.99], [2.8, 1.5, 23.35], [-1.3, 9.81, 23.61], [-0.16, 7.63, 24.06], [-1.31, 5.49, 24.53], [0.05, 3.54, 25.03], [4.08, 1.59, 25.33], [-2.09, 9.79, 26.0], [1.67, 7.9, 25.77], [2.55, 5.85, 26.15], [1.26, 4.2, 27.13], [3.43, 2.73, 27.52], [0.89, 0.92, 28.06], [0.08, 8.63, 27.55], [3.82, 6.1, 28.08], [-0.35, 8.58, 39.51], [1.01, 9.44, 38.65], [5.1, 0.14, 37.66], [5.1, 0.12, 35.7], [5.11, 0.12, 33.72], [-0.34, 8.62, 32.77], [1.02, 9.52, 31.84], [0.97, 9.47, 29.74], [3.74, 0.94, 39.51], [-0.35, 1.8, 38.65], [1.01, 2.68, 37.66], [1.01, 2.67, 35.7], [1.01, 2.65, 33.69], [3.74, 1.0, 32.77], [-0.39, 1.88, 31.8], [-0.4, 1.82, 29.71], [2.37, 8.58, 39.51], [-1.71, 9.44, 38.65], [2.37, 0.14, 37.66], [2.37, 0.12, 35.7], [2.36, 0.11, 33.71], [2.37, 8.63, 32.78], [-1.72, 9.46, 31.82], [-1.79, 9.61, 29.77], [1.01, 0.94, 39.51], [2.37, 1.8, 38.65], [3.74, 2.68, 37.66], [3.74, 2.67, 35.7], [3.74, 2.68, 33.71], [1.01, 0.99, 32.74], [2.4, 1.88, 31.8], [2.25, 1.73, 29.76], [2.37, 3.48, 39.51], [3.74, 4.35, 38.65], [-0.35, 5.23, 37.66], [-0.35, 5.21, 35.7], [-0.35, 5.2, 33.69], [2.37, 3.54, 32.73], [3.74, 4.37, 31.78], [3.8, 4.52, 29.71], [-0.35, 3.48, 39.51], [1.01, 4.35, 38.65], [2.37, 5.23, 37.66], [2.37, 5.21, 35.7], [2.38, 5.2, 33.69], [-0.35, 3.53, 32.73], [1.02, 4.4, 31.72], [1.05, 4.33, 29.59], [1.01, 6.03, 39.51], [2.37, 6.9, 38.65], [-1.71, 7.78, 37.66], [-1.71, 7.76, 35.7], [-1.71, 7.72, 33.71], [1.01, 6.09, 32.73], [2.34, 7.0, 31.8], [2.52, 6.92, 29.76], [3.74, 6.03, 39.51], [-0.35, 6.9, 38.65], [1.01, 7.78, 37.66], [1.01, 7.76, 35.7], [1.01, 7.73, 33.72], [3.74, 6.08, 32.73], [-0.31, 6.99, 31.79], [-0.27, 6.97, 29.69]], "largest_force_eV_per_A": 0.063}, "notes_on_the_results": {"known_limit": "The crystals have begun to react or mix, which the values include, where atoms have lost at least half of their shortest bonds to their own crystal and are bonded to the other: 2 S of Ag₂ZnSnS₄ (from Sn to Pd). Against measurements of liquid metals on crystals with a gap, this method's works of separation did worse than predicting no change. They are those of ideal, clean faces, and can be many times the measured ones, above all on diamond, SiC and nitrides. Where a line on other endings gives only their values, their warnings weren't printed. Such an ending may have a field, charge in its bands, next to no gap or rearranged atoms, as about half of those in a test of junctions did. Our DFT code often warns that a k-mesh, which is shifted off Γ, lacks the crystal's symmetry. For 107 bulk crystals with that warning, the HSE06 gaps were within 0.1 eV of VASP's. Its effect on the slabs is untested.", "warnings": ["The interface has rearranged, moving an atom of S in Ag₂ZnSnS₄ by 1.2 Å. The work includes that, and another search could end elsewhere."]}, "run_times": ["structure search with the learned potential PET-MAD and D3 (120 atoms): 377 s on 16 vCPUs (Intel Xeon).", "r²SCAN+rVV10 potentials and edges of a bulk crystal in our DFT code (8 atoms): 5 s on 16 vCPUs (AMD EPYC).", "HSE06 band edges of a bulk crystal in our DFT code (8 atoms): 12 s on 16 vCPUs (AMD EPYC).", "r²SCAN+rVV10 relaxation of a slab in our DFT code, 5 runs (56 to 120 atoms): 61 to 653 s each on 16 vCPUs (AMD EPYC, Intel Xeon).", "r²SCAN+rVV10 single point of a slab in our DFT code, 5 runs (56 to 120 atoms): 46 to 437 s each on 16 vCPUs (AMD EPYC, Intel Xeon)."]}